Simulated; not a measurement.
{"property": "how strain changes a point defect's energies", "host": "wurtzite GaN", "formula": "GaN", "defect": "Sc on a site of Ga paired with a vacancy of N", "symbol": "Sc_Ga–v_N", "method": "Plane-wave PAW DFT, in a supercell of 300 sites with one k-point at Γ, Gaussian smearing of 0.01 eV and no symmetry, at 0 K and without vibrations, dispersion or spin–orbit coupling. Each charge starts from its own lowest site, structure and spin, which a search of many sites, rebonded shapes and random moves had found in r²SCAN and HSE06, without strain and with an older build. HSE06 relaxed the atoms to 0.005 eV/Å without strain, and to 0.01 at each strain of the series. DD-r²SCAN and r²SCAN each moved the atoms again, without strain. Each method has its own lattice and elastic constants, and its cutoff's middle is 510 eV in HSE06, 570 eV in DD-r²SCAN and 570 eV in r²SCAN. DD-r²SCAN is a dielectric-dependent global hybrid on r²SCAN, whose 18.4% of exact exchange is the inverse of r²SCAN's optical permittivity. G₀W₀ gives only the slope of the host's gap, on r²SCAN's orbitals and lattice and among 6×6×2 k-points, and warned that its gap or screening isn't converged. Each relaxed cell was searched for lower electronic states, with an open shell's net spin held. A strained one starts from the unstrained structure and magnetic order, so another form may come lower under strain. Dipoles come from the stress less the perfect supercell's, averaged over the defect's own symmetry. Charged formation energies have Kumagai and Oba's correction, with r²SCAN's static permittivity and its slope in the strain. Their dipoles take the band edge's own slope, in place of the program's estimated offset.", "known_error": "Against measurements, and as a share of their mean size, HSE06 missed the volumes of 12 dopants in Si, Ge, GaAs and diamond by 20% on average, the pressure shifts of 16 levels in Si, Ge, GaAs and InP by 19%, and the traceless dipoles of 6 defects in Si and diamond by 26%, with every clear sign right. Most of those levels' shifts are largely the band's own. No other host was checked, and so no oxide or nitride.", "definitions": "Strain and stress are positive in tension. The conventional cell's a lies along x and its b in the plane of x and y, and tensors are listed as xx, yy, zz, yz, xz and xy. The elastic dipole is minus the formation energy's slope in the strain, with the atoms' chemical potentials fixed. The relaxation volume is that energy's slope in the pressure, where 1 Å³ is 6.24 meV/GPa. It's the crystal's change of volume at a fixed number of sites. An atom's listed neighbours are only its nearest, and may leave out bonds that are over about a tenth longer. So these volumes and the series leave out the new site that a vacancy's atom may take elsewhere, which its formation volume and enthalpy would include. A charged defect's values depend on where its electrons go, and have the Fermi level tied to the valence band's top unless they name the conduction band. Where a strain splits either edge, dipoles and slopes take its mean, while the series takes the highest valence state and the lowest conduction one. Under biaxial strain the crystal is a film on the named plane with a free face, and under uniaxial stress a bar along the named direction with free sides, both by linear elasticity. Slopes are for the printed orientation under each equivalent plane or direction. The series takes at each sign the one that lowers the energy most, as if the defect could turn. Each charge is oriented and turned by itself, so the difference of two charges' printed slopes needn't be a level's. The values hold only for the printed form and its copies under the host's symmetry. Any form on an unlike site or along an unlike bond (basal instead of along c, or the reverse) wasn't strained, though it can lie close in energy and have slopes of the other sign.", "notes": ["At the charge -1: Another spin lay close in the search, so the spin is uncertain.", "By the search it can also take the charge +2 and +3, at which it wasn't strained.", "At a biaxial strain of -1% in HSE06, the charge 0 may have changed its form, as an atom moved 0.20 Å and its energy is 33 meV lower than the stresses account for."], "host_crystal": {"space_group": "P6_3mc", "a_b_c_Å": {"HSE06": [3.185, 3.185, 5.178], "DD-r²SCAN": [3.171, 3.171, 5.157], "r²SCAN": [3.184, 3.184, 5.184]}, "volume_per_atom_Å3": {"HSE06": 11.37, "DD-r²SCAN": 11.23, "r²SCAN": 11.38}, "bulk_modulus_GPa": {"HSE06": 199, "DD-r²SCAN": 209, "r²SCAN": 196}, "elastic_constants_in_HSE06_GPa": {"C11": 368, "C12": 134, "C13": 96, "C33": 402, "C44": 101, "C66": 117}, "band_gap_eV": {"HSE06": 3.22, "DD-r²SCAN": 3.81, "r²SCAN": 2.37}, "gap_under_pressure_meV_per_GPa": {"HSE06": 38.6, "DD-r²SCAN": 37.6, "r²SCAN": 35.7, "G₀W₀": 46.2}, "dipole_to_add_per_unit_charge_for_the_conduction_band_in_HSE06_eV": [5.9, 5.9, 11.2, 0.0, 0.0, 0.0]}, "states": [{"charge": 1, "net_spin_μB": 0, "structure_in_HSE06": {"point_group_within_0.1_Å": "m", "in_words": "One Sc has 3 N at 2.02 to 2.05 Å, and lies on a site of Ga, which in the perfect crystal has 4 neighbours at a mean 1.95 Å. A site of N, which in the perfect crystal has 4 neighbours at a mean 1.95 Å, is empty, with 1 Sc at 1.86 Å and 3 Ga at 1.97 to 2.00 Å from its middle.", "nearest_atoms_Å": ["Sc 0.00 0.89 0.28", "Ga 1.59 -1.86 0.35", "Ga -1.59 -1.86 0.35", "Ga 0.00 -0.95 -2.28", "N 1.65 1.91 -0.29", "N -1.65 1.91 -0.29", "N 0.00 0.95 2.33"]}, "Bader_charges_and_volumes_in_HSE06": "Sc +1.88 e and 10.3 Å³; the perfect host's Ga +1.69 e and 9.1 Å³; the perfect host's N -1.69 e and 13.7 Å³", "elastic_dipole_eV": {"HSE06": [4.3, 7.7, -0.7, 1.4, 0.0, 0.0], "DD-r²SCAN": [4.4, 8.2, -0.9, 1.5, 0.0, 0.0], "r²SCAN": [4.1, 7.8, -0.9, 1.5, 0.0, 0.0]}, "relaxation_volume_Å3": {"HSE06": 3.0, "DD-r²SCAN": 3.0, "r²SCAN": 3.0}, "relaxation_volume_with_the_Fermi_level_at_the_conduction_band_Å3": {"HSE06": 9.2, "DD-r²SCAN": 9.0, "r²SCAN": 8.7}, "slopes_of_the_formation_energy": {"meV_per_%_of_biaxial_strain": {"(0 0 1)": {"HSE06": -123, "DD-r²SCAN": -130, "r²SCAN": -124}}, "meV_per_%_of_strain_under_uniaxial_stress": {"[1 0 0]": {"HSE06": -19, "DD-r²SCAN": -19, "r²SCAN": -17}, "[1 1 0], [0 1 0]": {"HSE06": -53, "DD-r²SCAN": -56, "r²SCAN": -54}}}}, {"charge": 0, "net_spin_μB": 1, "structure_in_HSE06": {"point_group_within_0.04_Å": "1", "in_words": "One Sc has 3 N at 2.06 to 2.09 Å, and lies 0.17 Å from a site of Ga, which in the perfect crystal has 4 neighbours at a mean 1.95 Å. A site of N, which in the perfect crystal has 4 neighbours at a mean 1.95 Å, is empty, with 1 Sc at 1.78 Å and 3 Ga at 1.88 to 1.93 Å from its middle. The largest moments, in μB, are 0.24 on Sc and 0.23 on Ga.", "nearest_atoms_Å": ["Sc -0.01 0.84 0.28", "Ga 1.59 -1.73 0.24", "Ga 0.10 -0.90 -2.18", "Ga -1.58 -1.70 0.38", "N -1.65 1.95 -0.29", "N 0.01 0.99 2.35", "N 1.67 1.94 -0.29"]}, "Bader_charges_and_volumes_in_HSE06": "Sc +1.81 e and 10.3 Å³", "elastic_dipole_eV": {"HSE06": [6.8, 2.2, 0.0, 1.0, -3.2, -0.1], "DD-r²SCAN": [7.0, 2.4, -0.1, 1.1, -3.4, -0.1], "r²SCAN": [5.8, 2.3, 0.3, 0.8, -3.4, -0.1]}, "relaxation_volume_Å3": {"HSE06": 2.4, "DD-r²SCAN": 2.4, "r²SCAN": 2.3}, "slopes_of_the_formation_energy": {"meV_per_%_of_biaxial_strain": {"(0 0 1)": {"HSE06": -90, "DD-r²SCAN": -94, "r²SCAN": -80}}, "meV_per_%_of_strain_under_uniaxial_stress": {"[1 0 0]": {"HSE06": -60, "DD-r²SCAN": -62, "r²SCAN": -50}, "[1 1 0]": {"HSE06": -14, "DD-r²SCAN": -15, "r²SCAN": -14}, "[0 1 0]": {"HSE06": -17, "DD-r²SCAN": -18, "r²SCAN": -17}}}}, {"charge": -1, "net_spin_μB": 2, "structure_in_HSE06": {"point_group_within_0.04_Å": "m", "in_words": "One Sc has 3 N at 2.11 to 2.13 Å and 3 Ga at 2.87 to 2.89 Å, and lies 0.25 Å from a site of Ga, which in the perfect crystal has 4 neighbours at a mean 1.95 Å. A site of N, which in the perfect crystal has 4 neighbours at a mean 1.95 Å, is empty, with 1 Sc at 1.70 Å and 3 Ga at 1.84 to 1.87 Å from its middle. The largest moments, in μB, are 0.48 on Sc, 0.25 on Ga, 0.25 on Ga and 0.25 on Ga.", "nearest_atoms_Å": ["Sc 0.00 0.81 0.26", "Ga 1.52 -1.65 0.37", "Ga -1.52 -1.65 0.37", "Ga 0.00 -0.79 -2.13", "N 1.67 1.98 -0.29", "N -1.67 1.98 -0.29", "N 0.00 1.01 2.38"]}, "Bader_charges_and_volumes_in_HSE06": "Sc +1.74 e and 10.3 Å³", "elastic_dipole_eV": {"HSE06": [5.3, 0.6, 7.4, -2.1, 0.0, 0.0], "DD-r²SCAN": [5.4, 0.6, 7.6, -2.2, 0.0, 0.0], "r²SCAN": [4.7, 0.2, 7.1, -2.0, 0.0, 0.0]}, "relaxation_volume_Å3": {"HSE06": 3.6, "DD-r²SCAN": 3.5, "r²SCAN": 3.3}, "relaxation_volume_with_the_Fermi_level_at_the_conduction_band_Å3": {"HSE06": -2.6, "DD-r²SCAN": -2.5, "r²SCAN": -2.5}, "slopes_of_the_formation_energy": {"meV_per_%_of_biaxial_strain": {"(0 0 1)": {"HSE06": -23, "DD-r²SCAN": -23, "r²SCAN": -16}}, "meV_per_%_of_strain_under_uniaxial_stress": {"[1 0 0]": {"HSE06": -39, "DD-r²SCAN": -40, "r²SCAN": -35}, "[1 1 0], [0 1 0]": {"HSE06": 8, "DD-r²SCAN": 8, "r²SCAN": 10}}}}], "levels": [{"transition": "(+1/0)", "above_the_valence_band_eV": {"HSE06": 2.69, "DD-r²SCAN": 2.86, "r²SCAN": 2.06}, "growth_of_its_distance_from_the_valence_band_meV_per_GPa": {"HSE06": -4, "DD-r²SCAN": -4, "r²SCAN": -4}, "growth_of_its_distance_from_the_conduction_band_meV_per_GPa": {"HSE06": 42, "DD-r²SCAN": 41, "r²SCAN": 40}}, {"transition": "(0/-1)", "notes": ["In r²SCAN it lies outside the gap."], "above_the_valence_band_eV": {"HSE06": 3.12, "DD-r²SCAN": 3.32, "r²SCAN": 2.5}, "growth_of_its_distance_from_the_valence_band_meV_per_GPa": {"HSE06": 7, "DD-r²SCAN": 7, "r²SCAN": 6}, "growth_of_its_distance_from_the_conduction_band_meV_per_GPa": {"HSE06": 31, "DD-r²SCAN": 31, "r²SCAN": 30}}], "agreement_of_the_methods": "Each of the defect's volumes and slopes has 3 methods. Of the 19 that aren't close to zero, they agree on every sign, and their range is a median 8% of the largest size. They agree on the order of the charges' volumes.", "series_in_HSE06": {"hydrostatic_pressure": {"volume_change_%": [-1.5, 0.0, 1.5], "pressure_GPa": [3.09, 0.0, -2.88], "band_gap_eV": [3.341, 3.225, 3.11], "charge_+1": {"change_in_formation_energy_meV": [50, 0, -61], "the_same_at_the_conduction_band_meV": [166, 0, -176], "mean_distance_from_Sc_to_its_3_nearest_N_Å": [2.026, 2.034, 2.041], "mean_distance_from_an_empty_site_of_N_to_its_neighbours_Å": [1.927, 1.951, 1.974]}, "charge_0": {"change_in_formation_energy_meV": [40, 0, -50], "mean_distance_from_Sc_to_its_3_nearest_N_Å": [2.063, 2.072, 2.081], "mean_distance_from_an_empty_site_of_N_to_its_neighbours_Å": [1.852, 1.872, 1.893]}, "charge_-1": {"change_in_formation_energy_meV": [61, 0, -72], "mean_distance_from_Sc_to_its_3_nearest_N_Å": [2.104, 2.114, 2.124], "mean_distance_from_an_empty_site_of_N_to_its_neighbours_Å": [1.796, 1.813, 1.831]}, "(+1/0)_above_the_valence_band_eV": [2.682, 2.693, 2.704], "(0/-1)_above_the_valence_band_eV": [3.138, 3.117, 3.095]}, "biaxial_strain_on_(0 0 1)": {"strain_%": [-2.0, -1.0, 0.0, 1.0, 2.0], "stress_GPa": [-9.77, -4.71, 0.0, 4.37, 8.4], "volume_change_per_unit_strain": 1.52, "band_gap_eV": [3.321, 3.282, 3.225, 3.094, 2.944], "rise_of_the_valence_top_beyond_its_mean_slope_meV": [15, 4, 0, 62, 137], "charge_+1": {"change_in_formation_energy_meV": [209, 114, 0, -74, -160], "the_same_at_the_conduction_band_meV": [305, 171, 0, -205, -441], "mean_distance_from_Sc_to_its_3_nearest_N_Å": [2.016, 2.025, 2.034, 2.042, 2.051], "mean_distance_from_an_empty_site_of_N_to_its_neighbours_Å": [1.912, 1.931, 1.951, 1.972, 1.993]}, "charge_0": {"change_in_formation_energy_meV": [-44, -3, 0, -108, -245], "mean_distance_from_Sc_to_its_3_nearest_N_Å": [2.052, 2.062, 2.072, 2.082, 2.091], "mean_distance_from_an_empty_site_of_N_to_its_neighbours_Å": [1.837, 1.854, 1.872, 1.89, 1.907]}, "charge_-1": {"change_in_formation_energy_meV": [-12, 8, 0, -96, -226], "mean_distance_from_Sc_to_its_3_nearest_N_Å": [2.092, 2.103, 2.114, 2.125, 2.136], "mean_distance_from_an_empty_site_of_N_to_its_neighbours_Å": [1.785, 1.798, 1.813, 1.829, 1.845]}, "(+1/0)_above_the_valence_band_eV": [2.44, 2.576, 2.693, 2.659, 2.609], "(0/-1)_above_the_valence_band_eV": [3.149, 3.128, 3.117, 3.129, 3.136], "notes": ["At +1% and +2%, (0/-1) lies in the conduction band, so the charge -1 isn't stable in the gap there, though the supercell holds it."]}, "uniaxial_stress_along_[1 0 0]_unless_another_is_named": {"strain_%": [-1.0, 0.0, 1.0], "stress_GPa": [-3.15, 0.0, 3.02], "volume_change_per_unit_strain": 0.52, "band_gap_eV": [3.206, 3.225, 3.166], "rise_of_the_valence_top_beyond_its_mean_slope_meV": [39, 0, 36], "charge_+1": {"direction": ["[1 0 0]", null, "[1 1 0]"], "change_in_formation_energy_meV": [51, 0, -21], "the_same_at_the_conduction_band_meV": [32, 0, -80], "mean_distance_from_Sc_to_its_3_nearest_N_Å": [2.03, 2.034, 2.036], "mean_distance_from_an_empty_site_of_N_to_its_neighbours_Å": [1.94, 1.951, 1.956]}, "charge_0": {"direction": ["[1 1 0]", null, "[1 0 0]"], "change_in_formation_energy_meV": [11, 0, -73], "mean_distance_from_Sc_to_its_3_nearest_N_Å": [2.07, 2.072, 2.077], "mean_distance_from_an_empty_site_of_N_to_its_neighbours_Å": [1.868, 1.872, 1.881]}, "charge_-1": {"direction": ["[1 1 0]", null, "[1 0 0]"], "change_in_formation_energy_meV": [-50, 0, -79], "mean_distance_from_Sc_to_its_3_nearest_N_Å": [2.11, 2.114, 2.118], "mean_distance_from_an_empty_site_of_N_to_its_neighbours_Å": [1.81, 1.813, 1.821]}, "(+1/0)_above_the_valence_band_eV": [2.654, 2.693, 2.642], "(0/-1)_above_the_valence_band_eV": [3.056, 3.117, 3.111]}}, "run_times": ["HSE06 relaxation and search for lower states of the perfect supercell, in the DFT code (300 atoms): 44 s on one H100.", "HSE06 relaxation and search for lower states, in the DFT code, 4 runs (299 atoms): 48 to 60 s each on one H100.", "HSE06 relaxations and searches for lower states under strain of the perfect supercell, in the DFT code, 4 runs (300 atoms): 83 to 145 s each on one H200.", "HSE06 relaxations and searches for lower states under strain, in the DFT code, 3 runs (299 atoms): 310 to 353 s each on one H100.", "DD-r²SCAN relaxation and search for lower states of the perfect supercell, in the DFT code (300 atoms): 58 s on one H200.", "DD-r²SCAN relaxation and search for lower states, in the DFT code, 3 runs (299 atoms): 67 to 110 s each on one H100.", "r²SCAN relaxation and search for lower states of the perfect supercell, in the DFT code (300 atoms): 103 s on 32 vCPUs (AMD EPYC).", "r²SCAN relaxation and search for lower states, in the DFT code, 3 runs (299 atoms): 218 to 502 s each on 32 vCPUs (AMD EPYC 9755, Intel Xeon 6975P-C)."]}